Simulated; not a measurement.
{"series": "Adsorption of EtOH on NHx-ended silicon nitride", "what_changes": "its form and face", "about": "These values are gathered from the members' own records, and the series may have further members that aren't given here. A pair of members is compared in the methods that have both. The methods disagree on it if two put it in opposite orders, each by more than any stated margin, and it's otherwise too close to tell if one is within that margin. Signs are counted likewise. A percentage is null where the mean size is within the margin. Agreement between methods doesn't show that they're right.", "quantities": [{"quantity": "adsorption energy, in eV", "methods_and_checks": ["Plane-wave PAW DFT, with one adsorbate in a periodic slab's cell. A learned potential proposed the poses, r²SCAN+rVV10 relaxed the best, and the other functionals took its lowest structure, which they relaxed again on metals and left as it was elsewhere, so another form may be lower in them. Each value is for the lowest structure found in which the adsorbate stays whole, counted from the clean slab and the free adsorbate, and is negative for binding. A member that reacted in every start, or in effect in its lowest structure, is missing. Reactions weren't searched for and no barrier was calculated, so a member with no remark on a lower product may be only metastable too. Members can also differ in their cell, as each one's coverage shows, and unlike surfaces in their slab's thickness and in how fully they're ended."], "members": [{"member": "β-Si₃N₄(0001) with 6.0 NH₂ and 6.0 NH per nm²", "note": "0.7 per nm²; hydrogen-bonded; its class is unchecked against measurements", "r²SCAN+rVV10": -0.57, "rev-vdW-DF2": -0.52, "RPBE-D3": -0.58, "HSE06-D3": -0.55, "ωB97M-V": -0.54}, {"member": "β-Si₃N₄(10-10) with 4.5 NH₂ and 4.5 NH per nm²", "note": "0.8 per nm²; hydrogen-bonded; its class is unchecked against measurements", "r²SCAN+rVV10": -0.76, "rev-vdW-DF2": -0.73, "RPBE-D3": -0.74, "HSE06-D3": -0.8, "ωB97M-V": -0.74}, {"member": "amorphous Si₃N₄ with 4.3 NH₂ and 4.3 NH per nm²", "note": "0.9 per nm²; hydrogen-bonded; counted from a metastable form of the clean slab; its class is unchecked against measurements", "r²SCAN+rVV10": -0.84, "rev-vdW-DF2": -0.78, "RPBE-D3": -0.81, "HSE06-D3": -0.83, "ωB97M-V": -0.83}], "agreement": {"margin": 0.05, "all methods": {"on_each_member's_sign": {"agree": 3, "disagree": 0}, "on_each_pair's_order": {"agree": 2, "disagree": 0, "too_close_to_tell": 1}}, "rev-vdW-DF2 against r²SCAN+rVV10": {"on_each_member's_sign": {"agree": 3, "disagree": 0}, "on_each_pair's_order": {"agree": 2, "disagree": 0, "too_close_to_tell": 1}, "mean_difference": 0.0467, "mean_absolute_difference_as_percent_of_the_mean_size": 6.5, "mean_absolute_difference_in_changes_between_members_as_percent_of_their_mean_size": 11.1}, "RPBE-D3 against r²SCAN+rVV10": {"on_each_member's_sign": {"agree": 3, "disagree": 0}, "on_each_pair's_order": {"agree": 3, "disagree": 0}, "mean_difference": 0.0133, "mean_absolute_difference_as_percent_of_the_mean_size": 2.8, "mean_absolute_difference_in_changes_between_members_as_percent_of_their_mean_size": 14.8}, "HSE06-D3 against r²SCAN+rVV10": {"on_each_member's_sign": {"agree": 3, "disagree": 0}, "on_each_pair's_order": {"agree": 2, "disagree": 0, "too_close_to_tell": 1}, "mean_difference": -0.00333, "mean_absolute_difference_as_percent_of_the_mean_size": 3.2, "mean_absolute_difference_in_changes_between_members_as_percent_of_their_mean_size": 22.2}, "ωB97M-V against r²SCAN+rVV10": {"on_each_member's_sign": {"agree": 3, "disagree": 0}, "on_each_pair's_order": {"agree": 3, "disagree": 0}, "mean_difference": 0.02, "mean_absolute_difference_as_percent_of_the_mean_size": 2.8, "mean_absolute_difference_in_changes_between_members_as_percent_of_their_mean_size": 7.4}}}]}